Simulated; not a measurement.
{"formula": "Mg3Zn2", "space_group": "P4_2/mnm", "property": "Bader charges", "method": {"name": "r²SCAN, with Bader's analysis of the density", "program": "our DFT code", "known_error": "In our tests on over 100 crystals, our DFT code's and VASP's mean charges of an element differed by 0.01 e in the median, and by about 0.3 e at most, in perchlorates, where our DFT code's match a calculation with all the electrons."}, "notes": ["Sites are numbered by element in the order of the structure's list, and are given only where an element's atoms differ by 0.05 e or more.", "A Bader charge is not an oxidation state: in a salt it's usually smaller, and in an alloy it also counts how the atoms share the space.", "Our own script averages the atoms' charges, and gives any maximum of the density on a bond between two like atoms of a non-metal or metalloid to those atoms.", "Electrons between the atoms, as in an electride, count as an atom's unless the density has a maximum there."], "caution": "The crystal's structure or ground state is in some doubt; see the notes after the results.", "structure": {"cell": {"a": 7.459, "c": 6.713}, "sites": [["Mg", "4d", 0, 0.5, 0.25], ["Mg", "4f", 0.1457, 0.1457, 0], ["Mg", "4g", 0.2893, 0.7107, 0], ["Zn", "8j", 0.3791, 0.3791, 0.1908]], "relaxed_in": "r²SCAN", "starting_structure": "a guess, made by putting other elements into another crystal's structure, and relaxing or resizing it with learned potentials"}, "values": {"mean_charges_e": {"Mg": 1.37, "Zn": -2.06}, "charges_of_unlike_sites_e": {"Mg1": 1.2, "Mg2": 1.51, "Mg3": 1.41}, "mean_basin_volumes_Å3": {"Mg": 8.6, "Zn": 33.8}}, "ground_state": {"method": "r²SCAN", "program": "our DFT code", "energy_above_hull_meV_per_atom": 3, "magnetic_order": "none"}, "notes_on_the_results": {"notes": ["The remaining notes are on the crystal's structure and ground state.", "Learned potentials relaxed some other structures of this formula and put them higher, and DFT didn't calculate them, so one may still be lower."]}, "run_times": {"this_property": ["Our DFT code, r²SCAN single point with Bader charges (20 atoms, 250 k-points): 20 s on 16 vCPUs (AMD EPYC)."]}}